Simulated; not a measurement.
{"reaction": "In(CH3)3 + CF3 → In(CH2)(CH3)2 + CHF3", "what": "Abstraction in the gas: CF3 takes H from C.", "about": "One reaction of two uncharged molecules in the gas. The first is a precursor for atomic layer or chemical vapour deposition, a fragment of one or the product of its earlier exchanges, and the other a co-reactant, etchant, by-product or radical that it may meet. Such reactions run where doses overlap, and are only analogues of those on a surface. The reaction was listed by rule, so the same pair may react faster in another way, and its molecules may never have been made. Each is taken as a monomer, though some, such as BH3 and many of Al's, dimerise. Formulas show which atoms are joined, and no multiple bonds.", "method": {"program": "PySCF 2.15.1, in Gaussian basis sets with density fitting. Elements beyond Kr have scalar-relativistic core potentials, and lighter ones no relativity.", "search": "The learned potential OrbMol-v2 searched each molecule's shapes, conformers and spins. It sought the path from random guesses with the bonds half made, and by drawing the free molecules together, and followed each saddle down on both sides. Isomers of one complex are taken to interconvert freely.", "structures": "The lowest few forms of each molecule and the lowest path's saddles were relaxed in ωB97X-D3(BJ), in def2-TZVP with def2-SVP on C and H. So were that path's intermediates, and the reactants' complex and the deepest one where the potential binds them by over 34 kJ/mol, in one whole spin. That functional also gave the harmonic vibrations (by finite differences), the dipoles, the Mayer bond orders and the Hirshfeld charges, whose free atoms are spherical, spin-restricted Hartree–Fock ones.", "energies": "Single points on those structures in def2-TZVPD, with no counterpoise correction. ωB97M-V is the main method, and each molecule has the spin that is lowest in it. Open shells are unrestricted, and so is a singlet saddle, pair's complex or molecule with a partly filled d shell, where ωB97X-D3(BJ) finds that lower. Those states were tested for stability only in that functional, from which the others start. The d⁰ molecules of Cr, Ru and Os were tested too, unless a doubt says otherwise, but are taken as open shells only where all four functionals prefer that by 8 kJ/mol or more, since exact exchange favours it. Other singlet molecules are restricted and untested. r²SCAN has no exact exchange, and usually puts barriers too low. Spin–orbit coupling is left out, but for the levels of free O, OH and halogen atoms, which are from separate first-order PBE0 runs in our DFT code.", "CCSD(T)": "On restricted Hartree–Fock orbitals with a frozen core, in def2-TZVPP, plus MP2's change on going to def2-QZVPP. It isn't extrapolated to a complete basis. Transition metals' outer s and p shells, and the d shells of Ga to Br and In to I, are correlated in these valence bases with no counterpoise correction, which overbinds their saddles and complexes (by up to 26 kJ/mol, or 39%, in a few tests in MP2).", "thermal_terms": "Ideal gases at 1 bar, of rigid rotors with unscaled harmonic vibrations, each in one conformer. The entropy of modes under about 100 cm⁻¹ is damped by Grimme's formula. All the methods share these terms.", "rates": "Transition-state theory from the free reactants over each saddle, with Eckart's tunnelling. That is in series with their meeting, as hard spheres 5 Å across, and with the products' parting, by detailed balance with such a meeting (or for a single product, with its falling apart at kT/h). They're forward rates, in the limit of high pressure, with any complex in a steady state. An error of 10 kJ/mol changes one eightfold at 300 °C. The shared entropies' error can be tenfold too, and isn't in the spread."}, "known_errors": ["Against measurements on small molecules, ωB97M-V missed three of our five marks. Its reaction enthalpies are off by 7 kJ/mol on average (8%) in 27 cases with no transition metal, which passed, and by 20 (24%) in 14 with one, which missed. Its 16 rates of abstraction are off threefold on average, which passed. Its 12 other rates are off twentyfold, and their changes between like cases by 106%, which missed. The worst are its only two of transition metals: Ti(NMe2)4 with NH3 is ten million times too slow, for no known reason, and Fe(CO)4 with H2, which changes spin, 20,000 times too fast. Its 20 activation energies are off by 7 kJ/mol (42%), which missed. In that order CCSD(T), which lacks that Ti case, is off by 6%, 16%, elevenfold, eightfold and 21%. Four more cases have no calculated rate. Nearly all the rates are of silanes and germanes, and none is of Mo, W, Ru, Rh or Ir, nor of an exchange between centres, a silylation, an addition to an oxo or a transfer of O.", "In 47 random cases with a rate, most of them small, a separate search from other random starts gave one over ten times higher in 1 (2%), by 300,000 times, and over ten times lower in 2.", "DFT refines only the potential's lowest saddle for a stage, unless that fails. "], "molecules": {"In(CH3)3": {"spin": "singlet", "reacting_bonds": ["C–H 1.10 Å, order 0.95"], "charges_e": ["In +0.60", "C -0.31"], "dipole_D": 0.01, "symmetry_number": 6}, "CF3": {"spin": "doublet", "dipole_D": 0.29, "symmetry_number": 3}, "In(CH2)(CH3)2": {"spin": "doublet", "charges_e": ["In +0.58"], "dipole_D": 0.05, "symmetry_number": 2}, "CHF3": {"spin": "singlet", "reacting_bonds": ["C–H 1.10 Å, order 0.99"], "charges_e": ["C +0.21"], "dipole_D": 1.66, "symmetry_number": 3}}, "reaction_enthalpy_at_298_K_kJ_mol": {"ωB97M-V": -26.3, "PW6B95-D3(BJ)": -17.9, "PBE0-D3(BJ)": -18.0, "r²SCAN-D4": -18.9, "CCSD(T)": -29.5, "range": "11.6 kJ/mol, 52% of their mean size", "signs": "agree"}, "of_which_zero_point_kJ_mol": 1.3, "reaction_entropy_at_298_K_J_mol_K": 0.7, "ωB97M-V_reaction_free_energy_at_1_bar_kJ_mol": {"100 °C": -26.9, "200 °C": -27.5, "300 °C": -28.2, "400 °C": -29.0}, "paths": [{"whole_spin": "doublet", "tries": 208, "path": "The lowest found. A lower one may exist.", "stages": [{"saddle_between": "the reactants' complex and the products' complex, by descents on the potential, whose saddle is like this one", "imaginary_mode_cm-1": "1662i", "enthalpy_over_the_free_reactants_at_298_K_kJ_mol": {"ωB97M-V": 27.5, "PW6B95-D3(BJ)": 27.0, "PBE0-D3(BJ)": 21.6, "r²SCAN-D4": 14.6, "range": "12.9 kJ/mol, 57% of their mean size", "signs": "agree"}, "of_which_zero_point_kJ_mol": -9.7, "entropy_at_298_K_J_mol_K": -163.0, "parting": ["C–H 1.29 Å, order 0.60"], "forming": ["C–H 1.42 Å, order 0.42"], "charge_on_the_first_reactants_atoms_e": 0.03, "spin_on_them": 0.5, "structure_Å": "In 0.00 0.00 0.00; C -2.08 0.51 -0.14; H -2.22 1.60 -0.16; H -2.55 0.08 -1.04; H -2.61 0.12 0.74; C 1.20 1.13 1.40; H 1.06 0.40 2.45; H 0.83 2.11 1.74; H 2.29 1.15 1.26; C 0.97 -1.58 -1.07; H 1.11 -2.44 -0.39; H 0.39 -1.92 -1.93; H 1.97 -1.27 -1.42; F 0.07 -0.10 4.46; C 0.72 -0.59 3.41; F -0.10 -1.41 2.73; F 1.78 -1.29 3.83"}]}], "rates": {"°C": [100, 200, 300, 400], "log10_rate_constant_cm3_per_molecule_and_s": {"ωB97M-V": [-18.1, -17.5, -17.0, -16.6], "PW6B95-D3(BJ)": [-18.0, -17.4, -17.0, -16.6], "PBE0-D3(BJ)": [-17.3, -16.9, -16.5, -16.2], "r²SCAN-D4": [-16.4, -16.1, -15.9, -15.6], "range": [1.7, 1.4, 1.1, 1.0]}, "ωB97M-V_log10_chance_per_collision": [-8.6, -8.0, -7.6, -7.3], "ωB97M-V_limited_at_300_°C_by": "a saddle", "ωB97M-V_tunnelling_factor_at_the_highest_saddle": [6.1, 3.1, 2.2, 1.8]}, "run_times": ["search over shapes, conformers and spins, with the learned potential OrbMol-v2, 4 runs (4 to 13 atoms): 11 to 28 s each on 4 vCPUs (AMD EPYC, Intel Xeon).", "ωB97X-D3(BJ) relaxations and vibrations, and single points in four functionals, in PySCF, 4 runs (4 to 13 atoms): 54 to 633 s each on 4 vCPUs (AMD EPYC).", "search for a reaction's path, with the learned potential OrbMol-v2, 2 runs (17 atoms): 365 to 501 s each on 16 vCPUs (AMD EPYC).", "ωB97X-D3(BJ) saddle search and vibrations, and single points in four functionals, in PySCF (17 atoms): 1,149 s on 8 vCPUs (AMD EPYC).", "CCSD(T) in a triple-zeta basis, and MP2 in that and a quadruple-zeta one, in PySCF (13 atoms): 517 s on 8 vCPUs (AMD EPYC).", "CCSD(T) in a triple-zeta basis, and MP2 in that and a quadruple-zeta one, in PySCF, 2 runs (4 to 5 atoms): 69 to 154 s each on 4 vCPUs (AMD EPYC).", "CCSD(T) in a triple-zeta basis, and MP2 in that and a quadruple-zeta one, in PySCF (12 atoms): 2,367 s on 16 vCPUs (AMD EPYC)."]}